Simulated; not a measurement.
{"formula": "Fr2In4O7", "space_group": "P-31m", "property": "band gap", "method": {"name": "HSE06, without phonons or spin–orbit coupling, but for the values that name the coupling", "program": "dft", "known_error": "In our tests on 31 oxides and halides of Zn, Cd, Ga, In, Ge, Sn or Sb, HSE06's gap was nearly always narrower than the measured one, by 0.55 eV on average."}, "notes": ["The change that spin–orbit coupling makes to the gap is from HSE06 made self-consistent with it.", "The remaining notes are on the crystal's structure and ground state.", "Nearly all the compounds of Fr from which the hull is built are copies of like elements' compounds, so a missing competing phase is likelier than usual."], "structure": {"cell": {"a": 5.785, "c": 7.503}, "sites": [["Fr", "2c", "1/3", "2/3", 0], ["In", "2d", "1/3", "2/3", 0.5], ["In", "2e", 0, 0, 0.2774], ["O", "1a", 0, 0, 0], ["O", "6k", 0.3504, 0, 0.3445]], "relaxed_in": "r²SCAN", "starting_structure": "a guess, made by putting other elements into another crystal's structure, with its cell estimated from like compounds, by learned potentials and a fit to DFT's volumes"}, "values": {"band_gap_eV": 2.76, "gap_type": "direct", "valence_top_at": "Γ", "conduction_bottom_at": "Γ", "least_direct_gap_eV": 2.76, "band_gap_with_spin_orbit_eV": 2.63, "least_direct_gap_with_spin_orbit_eV": 2.63}, "ground_state": {"method": "r²SCAN", "program": "dft", "energy_above_hull_meV_per_atom": 48, "band_gap_eV": 1.85, "band_gap_with_spin_orbit_eV": 1.76, "magnetic_order": "none"}, "run_times": {"this_property": ["HSE06 single point with band energies (13 atoms, 48 k-points, bands at 3 k-points): 29 s on 16 vCPUs (Intel Xeon).", "HSE06 single point (13 atoms, 3×3×3 k-mesh): 11 s on 16 vCPUs (Intel Xeon).", "HSE06+SOC single point (13 atoms, 3×3×3 k-mesh): 3.1 min on 32 vCPUs (Intel Xeon).", "Together these used 1.8 vCPU-hours."]}}